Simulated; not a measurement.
{"material": "Fm-3m Al(111) on Fm-3m Cs₂TeBr₆(111)", "family": "metals on semiconductors and insulators", "design": {"substrate": "Cs2TeBr6", "film": "Al", "fit": 1}, "method": "One abrupt interface between two stoichiometric slabs in vacuum, at 0 K, with the film strained to the substrate. Indices are on the axes of each space group's standard setting. Each crystal was relaxed beforehand in r²SCAN+rVV10 in VASP. The learned potential PET-MAD ranked its faces and endings, and with D3 chose the arrangement, and but for magnetic metals and some other magnets set the film's thinning and inner displacements and each slab's far face, which DFT holds as they are. r²SCAN+rVV10 in our DFT code (PAW, 480 eV, dipole correction) relaxed up to 6 Å on each side of the interface, and the same atoms of each slab alone, for up to three pairs of endings. The values are those of the pair with the highest work of separation less the cost of its two cuts, which is the potential's less what the bare slabs gain in DFT. Band edges are those of the unstrained bulk crystals in HSE06, plus any spin–orbit shift from r²SCAN in VASP, lined up by the atoms' potentials in each slab's middle, and followed to the interface along any field there.", "check_against_measurements": {"summary": "The barriers were compared with published measurements on 249 pairs, whatever face was measured and with a pair's two barriers related by its measured gap, and were 0.45 eV off for electrons and 0.53 for holes (root mean square), with the largest misses on wide gaps. Their differences between two substrates under one metal beat predicting none, though for electrons only narrowly without the gaps of over 5 eV, but those between two metals on one substrate didn't: they were 0.44 eV off against 0.38, though 70% of those measured at 0.2 eV or more had the right sign. The works were compared with those of 62 pairs, mostly from liquid drops on ceramics or glass and then raised by 28% (the median by which the solid metals' calculated surface energies exceed their liquids' measured surface tensions), and were 0.76 J/m² too high on average, most of all on nitrides, SiC and diamond, and their differences were worse than predicting none (1.04 against 0.54 J/m²). The dipole is unchecked. Where two metals' barriers were calculated to differ by 0.65 eV or more, the measured difference was typically a third of that, so a ranking of metals is the calculation's, and may not hold in real contacts. The 25 electron barriers that were calculated at 0.6 eV or less, with 1.5 eV or more for holes, were 0.5 eV too low on average. About a fifth of the library was added after this comparison: most of its magnets, ordered alloys and semimetals, every crystal of over 24 atoms, and those with Pr, Nd or a noble gas. Eleven electron barriers with those metals, seven of them Cr's, were then 0.77 eV off, or 0.43 without Cr on BN, which was 2.2 eV too low. Three more were stopped unfinished.", "properties": {"electron barrier": {"bar": "missed, with an error in a change of substrate of 0.63 eV, against a bar of 0.40 and 1.31 for predicting no change", "least_change_taken_as_resolved": "0.65 eV"}, "hole barrier": {"bar": "missed, with an error in a change of substrate of 0.80 eV, against a bar of 0.40 and 1.71 for predicting no change", "least_change_taken_as_resolved": "0.8 eV"}}, "failed": {"a barrier's change between two metals on one substrate": "an error of 0.44 eV, against a bar of 0.40 and 0.38 for predicting no change", "work of separation": "an error in a change of 1.04 J/m², against a bar of 0.45 and 0.54 for predicting no change"}}, "known_limit": "Against measurements of liquid metals on crystals with a gap, this method's works of separation did worse than predicting no change. They are those of ideal, clean faces, and can be many times the measured ones, above all on diamond, SiC and nitrides. Our DFT code often warns that a k-mesh, which is shifted off Γ, lacks the crystal's symmetry. For 107 bulk crystals with that warning, the HSE06 gaps were within 0.1 eV of VASP's. Its effect on the slabs is untested.", "warnings": ["Nothing tests how far the two crystals would react in time, or whether this interface could be grown. Other faces, endings or oxygen contents can give very different values."], "caution": "Some of these results are doubtful; see the notes after them.", "substrate": {"formula": "Cs2TeBr6", "space_group": "Fm-3m", "lattice_lengths_A": [10.878, 10.878, 10.878], "face": "(111)", "cells_in_the_ending": 1, "outer_planes_before_relaxing": "CsBr₃, Te at 1.6 Å", "on_the_relaxed_bare_face": "each element's outermost atom lies at a depth of 0.0 Å for Br, 0.2 Å for Cs and 1.5 Å for Te", "hse06_gap_eV": 2.44, "r2scan_rvv10_gap_without_spin_orbit_coupling_eV": 2.11, "spin_orbit_coupling_included": true, "bare_ionisation_energy_eV": 6.23, "bare_electron_affinity_eV": 3.8}, "film": {"formula": "Al", "space_group": "Fm-3m", "lattice_lengths_A": [3.978, 3.978, 3.978], "face": "(111)", "cells_in_the_ending": 1, "outer_planes_before_relaxing": "Al, Al at 2.3 Å", "note": "The lattice lengths are the unstrained crystal's, and the bare levels the strained film's.", "bare_work_function_eV": 4.21}, "fit": "7 cells of Al(111) on 1 of Cs₂TeBr₆(111), with [12-3] along [10-1], in 51.2 Å² and 69 atoms; the film is strained by +3.4% and +3.4% in the plane and −2.5% along its normal", "values": {"electron_barrier_eV": 1.02, "hole_barrier_eV": 1.42, "work_of_separation_J_per_m2": 0.46, "shortest_distance_across_A": 2.52, "interface_dipole_eV": -0.61}, "standard_errors": {}, "definitions": {"electron_barrier_eV": "The substrate's conduction edge less the Fermi level.", "hole_barrier_eV": "The Fermi level less the substrate's valence edge.", "work_of_separation_J_per_m2": "The energy to part the interface into two relaxed slabs, with the film still strained.", "shortest_distance_across_A": "The shortest distance between an atom of the substrate and one of the film.", "interface_dipole_eV": "How far joining raises the film's levels against the substrate's, from where a common vacuum level puts them."}, "search": ["the learned potential PET-MAD, with D3's dispersion, relaxed 32 placings, and has a work of separation of 0.57 J/m² for this one", "Cs₂TeBr₆ ends, before relaxing and in one cell of its face, in CsBr₃, Te at 1.6 Å"], "other_endings": [], "bonding": "shortest distance across 2.52 Å (Al–Br, the film's atom first); contacts within 1.17 times their covalent radii and 0.7 Å of both atoms' shortest: Al–Br 5.9 per nm² at 2.52–2.54 Å", "structure": {"cell_A": [[7.692, 0.0, 0.0], [-3.846, 6.661, 0.0], [0.0, 0.0, 44.8]], "symbols": "Cs Br Br Br Te Br Br Br Cs Cs Br Br Br Te Br Br Br Cs Cs Br Br Br Te Br Br Br Cs Al Al Al Al Al Al Al Al Al Al Al Al Al Al Al Al Al Al Al Al Al Al Al Al Al Al Al Al Al Al Al Al Al Al Al Al Al Al Al Al Al Al", "substrate_atoms": 27, "positions_from_the_learned_potential_A": [[0.01, 0.0, 7.05], [1.91, 3.34, 6.9], [-0.0, 6.65, 6.89], [-1.91, 3.34, 6.9], [3.85, 2.22, 8.42], [5.75, 1.12, 10.03], [3.85, 4.42, 10.03], [1.94, 1.12, 10.03], [0.0, 4.44, 10.07], [3.85, 2.22, 13.21], [-1.92, 5.55, 13.21], [0.0, 2.22, 13.21], [1.92, 5.55, 13.21], [-0.0, 4.44, 14.78], [1.92, 3.33, 16.35], [0.0, 6.66, 16.35], [-1.92, 3.33, 16.35], [0.0, 0.0, 16.35], [-0.15, 4.32, 19.31], [5.42, 0.8, 20.15], [3.78, 4.36, 19.98], [1.71, 1.1, 19.3], [3.12, 6.14, 21.78], [-2.65, 5.12, 23.89], [6.22, 1.31, 24.0], [0.87, 4.38, 24.54], [2.69, 1.78, 22.45], [-0.05, 2.02, 37.91], [0.5, 0.44, 35.64], [1.59, 1.72, 33.41], [-0.06, 2.03, 31.17], [0.46, 0.4, 28.93], [1.54, 1.64, 26.79], [-2.25, 3.93, 37.91], [5.99, 2.35, 35.64], [-0.61, 3.62, 33.41], [-2.25, 3.94, 31.17], [6.0, 2.3, 28.94], [-0.64, 3.56, 26.67], [4.89, 1.07, 37.91], [1.6, 6.15, 35.64], [6.54, 0.76, 33.41], [4.89, 1.08, 31.17], [1.61, 6.14, 28.89], [6.54, 0.76, 26.45], [3.24, 5.83, 37.91], [3.79, 4.25, 35.64], [-2.8, 5.52, 33.41], [3.24, 5.84, 31.17], [3.84, 4.28, 28.97], [-2.74, 5.52, 26.36], [2.69, 2.97, 37.91], [3.24, 1.39, 35.64], [4.34, 2.67, 33.41], [2.69, 2.98, 31.17], [3.21, 1.41, 28.99], [4.32, 2.71, 26.78], [2.14, 0.12, 37.91], [-1.15, 5.2, 35.64], [-0.06, 6.47, 33.41], [2.14, 0.13, 31.17], [-1.16, 5.2, 28.9], [-0.09, 6.62, 26.78], [0.49, 4.88, 37.91], [1.05, 3.3, 35.64], [2.14, 4.57, 33.41], [0.49, 4.89, 31.17], [1.04, 3.34, 28.88], [2.3, 4.59, 26.64]], "relaxed_positions_A": [[0.01, 0.0, 7.05], [1.91, 3.34, 6.9], [-0.0, 6.65, 6.89], [-1.91, 3.34, 6.9], [3.85, 2.22, 8.42], [5.75, 1.12, 10.03], [3.85, 4.42, 10.03], [1.94, 1.12, 10.03], [0.0, 4.44, 10.07], [3.85, 2.22, 13.21], [-1.92, 5.55, 13.21], [0.0, 2.22, 13.21], [1.92, 5.55, 13.21], [0.0, 4.44, 14.78], [1.92, 3.33, 16.35], [0.0, 6.66, 16.35], [-1.92, 3.33, 16.35], [0.0, 0.0, 16.35], [-0.13, 4.3, 19.32], [5.45, 0.84, 20.1], [3.76, 4.32, 19.97], [1.73, 1.08, 19.32], [3.12, 6.15, 21.71], [-2.67, 5.09, 23.86], [6.27, 1.34, 23.97], [0.94, 4.37, 24.44], [2.75, 1.69, 22.5], [-0.09, 2.04, 37.93], [0.46, 0.46, 35.66], [1.55, 1.73, 33.42], [-0.1, 2.05, 31.18], [0.45, 0.41, 28.9], [1.57, 1.68, 26.71], [-2.29, 3.94, 37.93], [5.95, 2.36, 35.66], [-0.64, 3.64, 33.42], [-2.29, 3.95, 31.18], [5.97, 2.31, 28.92], [-0.65, 3.61, 26.65], [4.85, 1.09, 37.93], [1.56, 6.17, 35.66], [6.5, 0.78, 33.42], [4.85, 1.1, 31.18], [1.57, 6.15, 28.89], [6.53, 0.77, 26.43], [3.2, 5.85, 37.93], [3.75, 4.27, 35.66], [-2.84, 5.54, 33.42], [3.2, 5.86, 31.18], [3.8, 4.27, 28.93], [-2.79, 5.52, 26.35], [2.65, 2.99, 37.93], [3.2, 1.41, 35.66], [4.3, 2.69, 33.42], [2.65, 3.0, 31.18], [3.2, 1.41, 28.97], [4.3, 2.67, 26.71], [2.1, 0.14, 37.93], [-1.19, 5.22, 35.66], [-0.1, 6.49, 33.42], [2.1, 0.15, 31.18], [-1.2, 5.21, 28.91], [-0.12, 6.59, 26.73], [0.46, 4.9, 37.93], [1.01, 3.32, 35.66], [2.1, 4.59, 33.42], [0.45, 4.91, 31.18], [1.02, 3.35, 28.88], [2.23, 4.59, 26.59]], "largest_force_eV_per_A": 0.02}, "notes_on_the_results": {"warnings": ["The joined cell has rearranged, moving an atom of Br in Cs₂TeBr₆ by 2.4 Å, and another search could end elsewhere.", "The crystals have begun to react or mix, and the values include that. These atoms have lost at least half of their shortest bonds to their own crystal, and are bonded to the other: 1 Br of Cs₂TeBr₆ (from Te to Al).", "In the joined cell, through much of the slab of Cs₂TeBr₆, some distances between neighbours have changed by about 0.6 Å beyond any strain, so it may no longer have the structure that is named."]}, "run_times": ["structure search with the learned potential PET-MAD and D3 (69 atoms): 141 s on 16 vCPUs (AMD EPYC).", "r²SCAN+rVV10 potentials and edges of a bulk crystal in our DFT code (9 atoms): 5 s on 16 vCPUs (AMD EPYC).", "HSE06 band edges of a bulk crystal in our DFT code (9 atoms): 14 s on 16 vCPUs (AMD EPYC).", "r²SCAN+rVV10 relaxation of a slab in our DFT code, 3 runs (27 to 69 atoms): 20 to 141 s each on 16 vCPUs (AMD EPYC, Intel Xeon).", "r²SCAN+rVV10 single point of a slab in our DFT code, 3 runs (27 to 69 atoms): 49 to 130 s each on 16 vCPUs (Intel Xeon)."]}